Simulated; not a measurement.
{"series": "Wet etching by HO₂⁻, as an oxidant, with 3 further water molecules: Ge(GeH₃)–GeH₃, with H or OH on the centre", "what_changes": "the number of OH groups on the centre", "about": "These values are gathered from the members' own records, and the series may have further members that aren't given here. A pair of members is compared in the methods that have both. The methods disagree on it if two put it in opposite orders, each by more than any stated margin, and it's otherwise too close to tell if one is within that margin. Signs are counted likewise. A percentage is null where the mean size is within the margin. Agreement between methods doesn't show that they're right.", "quantities": [{"quantity": "the free-energy barrier at 25 °C, in kJ/mol, as the largest rise from the separate reactants, their complex or an intermediate", "methods_and_checks": ["Each cluster is a free molecule, whose name gives the bond that breaks after a dash, or as atoms 1 and 2 of its SMILES, and one step's rate isn't a film's etch rate. The functionals' values are def2-TZVPD single points by PySCF 2.15.1, in SMD water unless another continuum is named, on B3LYP-D4's structures, which a learned potential proposed, and with B3LYP-D4's vibrations. Any CCSD(T) is Psi4 1.11's DLPNO, with MP2's correction to the basis limit and ωB97M-V's solvation. The separate reactants are the cluster alone, and the etchant with its waters, each at 1 mol/L but for water, which is pure. Every method's barrier is along the path whose top is the lowest found by ωB97M-V, though it may start from a minimum beside that path, and every method's highest free energy is on that same path, which needn't be the lowest by the other methods. These calculations missed their check against measurements. ωB97M-V's barriers are 13 kJ/mol (17%) off on average for molecules in water, and order 49 of 53 clearly different pairs rightly, but its differences are about as far off as the measured ones are large. Against films' etch rates it's 27 kJ/mol (30%) off for Si, Ge and their compounds, and 44 (54%) too low for metals' oxides. It orders only 24 of 35 clear pairs of films rightly, and wrongly makes nitride faster than silica in dilute HF, and Ge slower than Si in H₂O₂.", "In our oxidations by peroxides, ωB97M-V is on average 14 kJ/mol (about 12% of the barrier) above CCSD(T) at 100 highest saddles whose O–O is over 1.7 Å, by up to 49, but on average level with it at 292 shorter ones. So a barrier with a long O–O is probably too high, and its choice between two mechanisms with unlike O–O lengths is unreliable.", "The products' complex is the lowest oxidised form that was found, which may lie further steps beyond the last saddle."], "members": [{"member": "GeH₂(GeH₃)–GeH₃", "note": "Oxidation in one step.", "ωB97M-V": 134.1, "PBE0-D3(BJ)": 122.6, "r²SCAN-D4": 92.2, "LC-ωPBE-D3(BJ)": 164.1, "CCSD(T)": 128.3, "ωB97M-V in C-PCM": 126.3}, {"member": "GeH(GeH₃)(OH)–GeH₃", "note": "Oxidation in one step.", "ωB97M-V": 95.8, "PBE0-D3(BJ)": 85.7, "r²SCAN-D4": 52.8, "LC-ωPBE-D3(BJ)": 125.5, "ωB97M-V in C-PCM": 80.2}], "agreement": {"margin": 4.0, "all methods": {"on_each_member's_sign": {"agree": 2, "disagree": 0}, "on_each_pair's_order": {"agree": 1, "disagree": 0}}, "PBE0-D3(BJ) against ωB97M-V": {"on_each_member's_sign": {"agree": 2, "disagree": 0}, "on_each_pair's_order": {"agree": 1, "disagree": 0}, "mean_difference": -10.8, "mean_absolute_difference_as_percent_of_the_mean_size": 9.4, "mean_absolute_difference_in_changes_between_members_as_percent_of_their_mean_size": 3.7}, "r²SCAN-D4 against ωB97M-V": {"on_each_member's_sign": {"agree": 2, "disagree": 0}, "on_each_pair's_order": {"agree": 1, "disagree": 0}, "mean_difference": -42.4, "mean_absolute_difference_as_percent_of_the_mean_size": 36.9, "mean_absolute_difference_in_changes_between_members_as_percent_of_their_mean_size": 2.9}, "LC-ωPBE-D3(BJ) against ωB97M-V": {"on_each_member's_sign": {"agree": 2, "disagree": 0}, "on_each_pair's_order": {"agree": 1, "disagree": 0}, "mean_difference": 29.9, "mean_absolute_difference_as_percent_of_the_mean_size": 26.0, "mean_absolute_difference_in_changes_between_members_as_percent_of_their_mean_size": 0.8}, "ωB97M-V in C-PCM against ωB97M-V": {"on_each_member's_sign": {"agree": 2, "disagree": 0}, "on_each_pair's_order": {"agree": 1, "disagree": 0}, "mean_difference": -11.7, "mean_absolute_difference_as_percent_of_the_mean_size": 10.2, "mean_absolute_difference_in_changes_between_members_as_percent_of_their_mean_size": 20.4}}}, {"quantity": "the path's highest free energy above the separate reactants at 25 °C, in kJ/mol", "methods_and_checks": ["Each cluster is a free molecule, whose name gives the bond that breaks after a dash, or as atoms 1 and 2 of its SMILES, and one step's rate isn't a film's etch rate. The functionals' values are def2-TZVPD single points by PySCF 2.15.1, in SMD water unless another continuum is named, on B3LYP-D4's structures, which a learned potential proposed, and with B3LYP-D4's vibrations. Any CCSD(T) is Psi4 1.11's DLPNO, with MP2's correction to the basis limit and ωB97M-V's solvation. The separate reactants are the cluster alone, and the etchant with its waters, each at 1 mol/L but for water, which is pure. Every method's barrier is along the path whose top is the lowest found by ωB97M-V, though it may start from a minimum beside that path, and every method's highest free energy is on that same path, which needn't be the lowest by the other methods. These calculations missed their check against measurements. ωB97M-V's barriers are 13 kJ/mol (17%) off on average for molecules in water, and order 49 of 53 clearly different pairs rightly, but its differences are about as far off as the measured ones are large. Against films' etch rates it's 27 kJ/mol (30%) off for Si, Ge and their compounds, and 44 (54%) too low for metals' oxides. It orders only 24 of 35 clear pairs of films rightly, and wrongly makes nitride faster than silica in dilute HF, and Ge slower than Si in H₂O₂.", "In our oxidations by peroxides, ωB97M-V is on average 14 kJ/mol (about 12% of the barrier) above CCSD(T) at 100 highest saddles whose O–O is over 1.7 Å, by up to 49, but on average level with it at 292 shorter ones. So a barrier with a long O–O is probably too high, and its choice between two mechanisms with unlike O–O lengths is unreliable.", "The products' complex is the lowest oxidised form that was found, which may lie further steps beyond the last saddle."], "members": [{"member": "GeH₂(GeH₃)–GeH₃", "ωB97M-V": 134.1, "PBE0-D3(BJ)": 122.6, "r²SCAN-D4": 92.2, "LC-ωPBE-D3(BJ)": 164.1, "CCSD(T)": 128.3, "ωB97M-V in C-PCM": 126.3}, {"member": "GeH(GeH₃)(OH)–GeH₃", "ωB97M-V": 95.8, "PBE0-D3(BJ)": 85.7, "r²SCAN-D4": 52.8, "LC-ωPBE-D3(BJ)": 125.5, "ωB97M-V in C-PCM": 80.2}], "agreement": {"margin": 4.0, "all methods": {"on_each_member's_sign": {"agree": 2, "disagree": 0}, "on_each_pair's_order": {"agree": 1, "disagree": 0}}, "PBE0-D3(BJ) against ωB97M-V": {"on_each_member's_sign": {"agree": 2, "disagree": 0}, "on_each_pair's_order": {"agree": 1, "disagree": 0}, "mean_difference": -10.8, "mean_absolute_difference_as_percent_of_the_mean_size": 9.4, "mean_absolute_difference_in_changes_between_members_as_percent_of_their_mean_size": 3.7}, "r²SCAN-D4 against ωB97M-V": {"on_each_member's_sign": {"agree": 2, "disagree": 0}, "on_each_pair's_order": {"agree": 1, "disagree": 0}, "mean_difference": -42.4, "mean_absolute_difference_as_percent_of_the_mean_size": 36.9, "mean_absolute_difference_in_changes_between_members_as_percent_of_their_mean_size": 2.9}, "LC-ωPBE-D3(BJ) against ωB97M-V": {"on_each_member's_sign": {"agree": 2, "disagree": 0}, "on_each_pair's_order": {"agree": 1, "disagree": 0}, "mean_difference": 29.9, "mean_absolute_difference_as_percent_of_the_mean_size": 26.0, "mean_absolute_difference_in_changes_between_members_as_percent_of_their_mean_size": 0.8}, "ωB97M-V in C-PCM against ωB97M-V": {"on_each_member's_sign": {"agree": 2, "disagree": 0}, "on_each_pair's_order": {"agree": 1, "disagree": 0}, "mean_difference": -11.7, "mean_absolute_difference_as_percent_of_the_mean_size": 10.2, "mean_absolute_difference_in_changes_between_members_as_percent_of_their_mean_size": 20.4}}}]}